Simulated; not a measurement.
{"material": "P6₃/mmc Ti₂AlN(10-10) on P2₁/m ZrSe₃(001)", "family": "metals on semiconductors and insulators", "design": {"substrate": "ZrSe3", "film": "Ti2AlN", "fit": 1}, "method": "One abrupt interface between two stoichiometric slabs in vacuum, at 0 K, with the film strained to the substrate. Indices are on the axes of each space group's standard setting. Each crystal was relaxed beforehand in r²SCAN+rVV10 in VASP. The learned potential PET-MAD ranked its faces and endings, and with D3 chose the arrangement, and but for magnetic metals and some other magnets set the film's thinning and inner displacements and each slab's far face, which DFT holds as they are. r²SCAN+rVV10 in our DFT code (PAW, 480 eV, dipole correction) relaxed up to 6 Å on each side of the interface, and the same atoms of each slab alone, for up to three pairs of endings. The values are those of the pair with the highest work of separation less the cost of its two cuts, which is the potential's less what the bare slabs gain in DFT. Band edges are those of the unstrained bulk crystals in HSE06, plus any spin–orbit shift from r²SCAN in VASP, lined up by the atoms' potentials in each slab's middle, and followed to the interface along any field there.", "check_against_measurements": {"summary": "The barriers were compared with published measurements on 249 pairs, whatever face was measured and with a pair's two barriers related by its measured gap, and were 0.45 eV off for electrons and 0.53 for holes (root mean square), with the largest misses on wide gaps. Their differences between two substrates under one metal beat predicting none, though for electrons only narrowly without the gaps of over 5 eV, but those between two metals on one substrate didn't: they were 0.44 eV off against 0.38, though 70% of those measured at 0.2 eV or more had the right sign. The works were compared with those of 62 pairs, mostly from liquid drops on ceramics or glass and then raised by 28% (the median by which the solid metals' calculated surface energies exceed their liquids' measured surface tensions), and were 0.76 J/m² too high on average, most of all on nitrides, SiC and diamond, and their differences were worse than predicting none (1.04 against 0.54 J/m²). The dipole is unchecked. Where two metals' barriers were calculated to differ by 0.65 eV or more, the measured difference was typically a third of that, so a ranking of metals is the calculation's, and may not hold in real contacts. The 25 electron barriers that were calculated at 0.6 eV or less, with 1.5 eV or more for holes, were 0.5 eV too low on average. About a fifth of the library was added after this comparison: most of its magnets, ordered alloys and semimetals, every crystal of over 24 atoms, and those with Pr, Nd or a noble gas. Eleven electron barriers with those metals, seven of them Cr's, were then 0.77 eV off, or 0.43 without Cr on BN, which was 2.2 eV too low. Three more were stopped unfinished.", "properties": {"electron barrier": {"bar": "missed, with an error in a change of substrate of 0.63 eV, against a bar of 0.40 and 1.31 for predicting no change", "least_change_taken_as_resolved": "0.65 eV"}, "hole barrier": {"bar": "missed, with an error in a change of substrate of 0.80 eV, against a bar of 0.40 and 1.71 for predicting no change", "least_change_taken_as_resolved": "0.8 eV"}}, "failed": {"a barrier's change between two metals on one substrate": "an error of 0.44 eV, against a bar of 0.40 and 0.38 for predicting no change", "work of separation": "an error in a change of 1.04 J/m², against a bar of 0.45 and 0.54 for predicting no change"}}, "known_limit": "Against measurements of liquid metals on crystals with a gap, this method's works of separation did worse than predicting no change. They are those of ideal, clean faces, and can be many times the measured ones, above all on diamond, SiC and nitrides.", "warnings": ["Nothing tests how far the two crystals would react in time, or whether this interface could be grown. Other faces, endings or oxygen contents can give very different values."], "caution": "Some of these results are doubtful; see the notes after them.", "substrate": {"formula": "ZrSe3", "space_group": "P2_1/m", "lattice_lengths_A": [5.418, 3.761, 9.544], "face": "(001)", "cells_in_the_ending": 1, "outer_planes_before_relaxing": "Se₂, Zr at 1.7 Å, Se at 2.6 Å", "on_the_relaxed_bare_face": "each element's outermost atom lies at a depth of 0.0 Å for Se and 1.6 Å for Zr", "hse06_gap_eV": 0.95, "r2scan_rvv10_gap_without_spin_orbit_coupling_eV": 0.56, "spin_orbit_coupling_included": true, "bare_ionisation_energy_eV": 5.7, "bare_electron_affinity_eV": 4.75}, "film": {"formula": "Ti2AlN", "space_group": "P6_3/mmc", "lattice_lengths_A": [2.975, 2.975, 13.605], "face": "(10-10)", "cells_in_the_ending": 1, "outer_planes_before_relaxing": "Al, Ti₂ at 0.9 Å, N₂ at 1.7 Å, Ti₂Al at 2.6 Å", "on_the_relaxed_bare_face": "each element's outermost atom lies at a depth of 0.0 Å for Al, 0.8 Å for Ti and 1.4 Å for N", "note": "The lattice lengths are the unstrained crystal's, and the bare levels the strained film's.", "bare_work_function_eV": 4.03}, "fit": "3 cells of Ti₂AlN(10-10) on 6 of ZrSe₃(001), with [1-210] along [1-20], in 122.3 Å² and 264 atoms; the film is strained by +4.0% and −3.2% in the plane and +0.6% along its normal", "values": {"electron_barrier_eV": 0.14, "hole_barrier_eV": 0.81, "work_of_separation_J_per_m2": 1.21, "shortest_distance_across_A": 2.43, "interface_dipole_eV": -0.85}, "standard_errors": {"electron_barrier_eV": 0.2, "hole_barrier_eV": 0.2, "interface_dipole_eV": 0.2}, "definitions": {"electron_barrier_eV": "The substrate's conduction edge less the Fermi level.", "hole_barrier_eV": "The Fermi level less the substrate's valence edge.", "work_of_separation_J_per_m2": "The energy to part the interface into two relaxed slabs, with the film still strained.", "shortest_distance_across_A": "The shortest distance between an atom of the substrate and one of the film.", "interface_dipole_eV": "How far joining raises the film's levels against the substrate's, from where a common vacuum level puts them.", "standard_errors": "Rough allowances for tied endings, a field in a slab, charge in r²SCAN's bands or a semimetal's gap on the k-mesh. They aren't statistical, and leave out the method's own error."}, "search": ["the learned potential PET-MAD, with D3's dispersion, relaxed 32 placings, and has a work of separation of 1.48 J/m² for this one", "ZrSe₃ ends, before relaxing and in one cell of its face, in Se₂, Zr at 1.7 Å, Se at 2.6 Å", "Ti₂AlN ends, before relaxing and in one cell of its face, in Al, Ti₂ at 0.9 Å, N₂ at 1.7 Å, Ti₂Al at 2.6 Å"], "other_endings": [], "bonding": "shortest distance across 2.43 Å (Al–Se, the film's atom first); contacts within 1.17 times their covalent radii and 0.7 Å of both atoms' shortest: Al–Se 1.6 per nm² at 2.43–2.46 Å, Ti–Se 9.8 per nm² at 2.54–2.85 Å", "structure": {"cell_A": [[7.522, 5.418, 0.0], [-7.522, 10.835, 0.0], [0.0, 0.0, 53.76]], "symbols": "Se Se Zr Se Se Zr Se Se Se Se Zr Se Se Zr Se Se Se Se Zr Se Se Zr Se Se Se Se Zr Se Se Zr Se Se Se Se Zr Se Se Zr Se Se Se Se Zr Se Se Zr Se Se Se Se Zr Se Se Zr Se Se Se Se Zr Se Se Zr Se Se Se Se Zr Se Se Zr Se Se Se Se Zr Se Se Zr Se Se Se Se Zr Se Se Zr Se Se Se Se Zr Se Se Zr Se Se Se Se Zr Se Se Zr Se Se Se Se Zr Se Se Zr Se Se Se Se Zr Se Se Zr Se Se Se Se Zr Se Se Zr Se Se Se Se Zr Se Se Zr Se Se Se Se Zr Se Se Zr Se Se Al Ti Ti N N Ti Ti Al Ti Ti Al N N Ti Ti Al Ti Ti Al N N Ti Ti Al Ti Ti Al N N Ti Ti Al Ti Ti Al N N Ti Ti Al Al Ti Ti N N Ti Ti Al Ti Ti Al N N Ti Ti Al Ti Ti Al N N Ti Ti Al Ti Ti Al N N Ti Ti Al Ti Ti Al N N Ti Ti Al Al Ti Ti N N Ti Ti Al Ti Ti Al N N Ti Ti Al Ti Ti Al N N Ti Ti Al Ti Ti Al N N Ti Ti Al Ti Ti Al N N Ti Ti Al", "substrate_atoms": 144, "positions_from_the_learned_potential_A": [[-2.82, 10.65, 6.98], [-2.83, 7.57, 7.01], [-0.94, 6.4, 8.63], [-0.94, 9.11, 9.61], [-2.82, 6.4, 10.61], [-2.82, 9.11, 11.6], [-0.94, 7.91, 13.2], [-0.94, 10.26, 13.26], [-2.82, 6.47, 16.44], [-2.82, 8.83, 16.49], [-0.94, 7.63, 18.1], [-0.94, 10.34, 19.07], [-2.82, 7.63, 20.09], [-2.82, 10.34, 21.06], [-0.94, 9.14, 22.66], [-0.94, 6.08, 22.72], [-2.82, 7.71, 25.9], [-2.82, 10.06, 25.96], [-0.94, 8.86, 27.56], [-0.96, 6.16, 28.61], [-2.81, 8.84, 29.51], [-2.76, 6.12, 30.66], [-0.96, 9.99, 31.95], [-0.97, 7.41, 32.27], [4.7, 5.23, 6.98], [-2.83, 12.99, 7.01], [-0.94, 11.81, 8.63], [-0.94, 14.52, 9.61], [-2.82, 11.81, 10.61], [4.7, 3.69, 11.6], [-0.94, 13.33, 13.2], [6.58, 4.84, 13.26], [-2.82, 11.89, 16.44], [4.7, 3.41, 16.49], [-0.94, 13.05, 18.1], [6.58, 4.92, 19.07], [-2.82, 13.04, 20.09], [4.7, 4.92, 21.06], [-0.94, 14.56, 22.66], [-0.94, 11.5, 22.72], [-2.82, 13.13, 25.9], [4.7, 4.64, 25.96], [-0.94, 14.28, 27.56], [-0.92, 11.55, 28.57], [4.7, 3.44, 29.54], [-2.75, 11.56, 30.52], [6.49, 4.79, 31.89], [-0.78, 12.77, 32.19], [0.94, 5.23, 6.98], [0.93, 2.16, 7.01], [-4.7, 11.81, 8.63], [2.82, 3.69, 9.61], [0.94, 0.98, 10.61], [0.94, 3.69, 11.6], [2.82, 2.49, 13.2], [2.82, 4.84, 13.26], [0.94, 1.06, 16.44], [0.94, 3.41, 16.49], [2.82, 2.21, 18.1], [2.82, 4.92, 19.07], [0.94, 2.21, 20.09], [0.94, 4.92, 21.06], [2.82, 3.72, 22.66], [-4.7, 11.5, 22.72], [0.94, 2.29, 25.9], [0.94, 4.64, 25.96], [2.82, 3.45, 27.56], [-4.68, 11.58, 28.59], [0.94, 3.48, 29.55], [0.9, 0.8, 30.5], [2.84, 5.15, 32.12], [2.74, 2.33, 32.14], [0.94, 10.65, 6.98], [0.93, 7.57, 7.01], [2.82, 6.4, 8.63], [2.82, 9.11, 9.61], [0.94, 6.4, 10.61], [0.94, 9.11, 11.6], [2.82, 7.91, 13.2], [2.82, 10.26, 13.26], [0.94, 6.47, 16.44], [0.94, 8.83, 16.49], [2.82, 7.63, 18.1], [2.82, 10.34, 19.07], [0.94, 7.63, 20.09], [0.94, 10.34, 21.06], [2.82, 9.14, 22.66], [2.82, 6.08, 22.72], [0.94, 7.71, 25.9], [0.94, 10.06, 25.96], [2.82, 8.86, 27.56], [2.79, 6.17, 28.6], [0.97, 8.86, 29.54], [0.86, 6.22, 30.62], [2.74, 10.48, 32.42], [2.82, 7.54, 32.2], [-6.58, 10.65, 6.98], [0.93, 12.99, 7.01], [2.82, 11.81, 8.63], [-4.7, 9.11, 9.61], [0.94, 11.81, 10.61], [0.94, 14.52, 11.6], [-4.7, 7.91, 13.2], [-4.7, 10.26, 13.26], [0.94, 11.89, 16.44], [0.94, 14.25, 16.49], [-4.7, 7.63, 18.1], [-4.7, 10.34, 19.07], [0.94, 13.04, 20.09], [-6.58, 10.34, 21.06], [-4.7, 9.14, 22.66], [2.82, 11.5, 22.72], [0.94, 13.13, 25.9], [-6.58, 10.06, 25.96], [-4.7, 8.86, 27.56], [2.87, 11.58, 28.62], [0.92, 14.27, 29.51], [0.99, 11.51, 30.54], [-4.69, 10.16, 31.9], [-4.67, 7.62, 32.05], [-2.82, 5.23, 6.98], [4.69, 7.57, 7.01], [6.58, 6.4, 8.63], [-0.94, 3.69, 9.61], [4.7, 6.4, 10.61], [4.7, 9.11, 11.6], [-0.94, 2.49, 13.2], [-0.94, 4.84, 13.26], [4.7, 6.47, 16.44], [4.7, 8.83, 16.49], [-0.94, 2.21, 18.1], [-0.94, 4.92, 19.07], [4.7, 7.63, 20.09], [-2.82, 4.92, 21.06], [-0.94, 3.72, 22.66], [6.58, 6.08, 22.72], [4.7, 7.71, 25.9], [-2.82, 4.64, 25.96], [-0.94, 3.45, 27.56], [6.58, 6.18, 28.54], [4.7, 8.91, 29.57], [4.68, 6.3, 30.51], [-0.9, 4.87, 32.34], [-0.88, 2.17, 32.14], [-0.26, 6.6, 46.78], [-2.79, 7.53, 46.07], [-0.24, 3.87, 46.08], [1.68, 3.83, 45.45], [-2.2, 9.37, 45.45], [-4.07, 9.34, 44.52], [1.04, 2.06, 44.52], [-1.52, 5.7, 44.42], [-4.02, 6.6, 43.65], [-1.52, 3.0, 43.66], [-6.53, 10.22, 43.62], [0.38, 2.97, 42.8], [-3.42, 8.43, 42.8], [-2.8, 10.23, 41.93], [2.27, 2.98, 41.93], [-0.27, 6.6, 41.93], [-2.75, 7.5, 41.08], [-0.29, 3.9, 41.08], [-5.28, 11.12, 41.09], [1.61, 3.9, 40.22], [-2.15, 9.32, 40.22], [-4.04, 9.32, 39.34], [1.0, 2.08, 39.35], [-1.51, 5.71, 39.35], [-4.0, 6.59, 38.51], [-1.55, 3.01, 38.52], [-6.51, 10.24, 38.62], [0.33, 3.04, 37.62], [-3.37, 8.38, 37.62], [-2.78, 10.2, 36.77], [2.23, 2.98, 36.76], [-0.23, 6.62, 36.83], [-2.7, 7.47, 35.89], [-0.31, 3.95, 35.87], [-5.31, 11.1, 36.22], [-0.96, 2.16, 35.12], [-4.57, 7.44, 35.09], [-4.01, 9.21, 34.21], [0.88, 2.18, 34.18], [-6.55, 10.2, 34.04], [2.25, 8.41, 46.78], [-0.28, 9.33, 46.07], [2.27, 5.68, 46.08], [4.19, 5.64, 45.45], [0.31, 11.18, 45.45], [-1.56, 11.15, 44.52], [3.54, 3.86, 44.52], [0.99, 7.51, 44.42], [-1.51, 8.4, 43.65], [0.98, 4.8, 43.66], [-4.02, 12.03, 43.62], [2.89, 4.78, 42.8], [-0.91, 10.24, 42.8], [-0.29, 12.04, 41.93], [4.77, 4.78, 41.93], [2.24, 8.41, 41.93], [-0.24, 9.3, 41.08], [2.22, 5.71, 41.08], [-2.77, 12.93, 41.09], [4.12, 5.71, 40.22], [0.36, 11.12, 40.22], [-1.54, 11.14, 39.33], [3.52, 3.87, 39.33], [0.99, 7.51, 39.35], [-1.49, 8.4, 38.51], [0.97, 4.82, 38.51], [-4.06, 11.99, 38.6], [2.85, 4.82, 37.62], [-0.87, 10.2, 37.61], [-0.26, 12.05, 36.73], [4.76, 4.79, 36.77], [2.23, 8.4, 36.83], [-0.24, 9.29, 35.89], [2.22, 5.73, 35.88], [-2.8, 12.9, 36.35], [1.55, 3.95, 35.02], [-2.11, 9.25, 35.01], [-1.43, 11.03, 34.19], [3.42, 3.96, 34.27], [-3.98, 11.97, 34.14], [-2.77, 4.8, 46.78], [2.22, 11.14, 46.07], [4.78, 7.48, 46.08], [-0.83, 2.03, 45.45], [-4.71, 7.57, 45.45], [0.95, 12.96, 44.52], [6.05, 5.67, 44.52], [3.5, 9.31, 44.42], [0.99, 10.21, 43.65], [3.49, 6.61, 43.66], [-1.51, 13.83, 43.62], [5.4, 6.59, 42.8], [1.6, 12.04, 42.8], [-5.3, 8.43, 41.93], [-0.24, 1.17, 41.93], [-2.77, 4.8, 41.93], [2.26, 11.11, 41.08], [4.72, 7.51, 41.08], [-0.26, 14.73, 41.09], [-0.89, 2.09, 40.22], [-4.65, 7.51, 40.22], [0.97, 12.94, 39.33], [6.02, 5.68, 39.34], [3.49, 9.31, 39.35], [1.01, 10.21, 38.5], [3.47, 6.62, 38.51], [-1.5, 13.84, 38.62], [5.35, 6.64, 37.63], [1.64, 11.98, 37.61], [-5.26, 8.4, 36.77], [-0.26, 1.21, 36.79], [-2.77, 4.8, 36.84], [2.29, 11.07, 35.86], [4.69, 7.53, 35.9], [-0.2, 14.78, 36.32], [4.1, 5.77, 35.02], [0.42, 11.04, 35.02], [1.13, 12.75, 34.12], [5.99, 5.84, 34.16], [-1.52, 13.89, 34.29]], "relaxed_positions_A": [[-2.82, 10.65, 6.98], [-2.83, 7.57, 7.01], [-0.94, 6.4, 8.63], [-0.94, 9.11, 9.61], [-2.82, 6.4, 10.61], [-2.82, 9.11, 11.6], [-0.94, 7.91, 13.2], [-0.94, 10.26, 13.26], [-2.82, 6.47, 16.44], [-2.82, 8.83, 16.49], [-0.94, 7.63, 18.1], [-0.94, 10.34, 19.07], [-2.82, 7.63, 20.09], [-2.82, 10.34, 21.06], [-0.94, 9.14, 22.66], [-0.94, 6.08, 22.72], [-2.82, 7.71, 25.9], [-2.82, 10.06, 25.96], [-0.94, 8.86, 27.56], [-0.96, 6.16, 28.58], [-2.82, 8.84, 29.53], [-2.79, 6.16, 30.63], [-0.96, 10.0, 31.94], [-0.97, 7.41, 32.22], [4.7, 5.23, 6.98], [-2.83, 12.99, 7.01], [-0.94, 11.81, 8.63], [-0.94, 14.52, 9.61], [-2.82, 11.81, 10.61], [4.7, 3.69, 11.6], [-0.94, 13.33, 13.2], [6.58, 4.84, 13.26], [-2.82, 11.89, 16.44], [4.7, 3.41, 16.49], [-0.94, 13.05, 18.1], [6.58, 4.92, 19.07], [-2.82, 13.04, 20.09], [4.7, 4.92, 21.06], [-0.94, 14.56, 22.66], [-0.94, 11.5, 22.72], [-2.82, 13.13, 25.9], [4.7, 4.64, 25.96], [-0.94, 14.28, 27.56], [-0.95, 11.56, 28.58], [4.69, 3.43, 29.56], [-2.77, 11.56, 30.57], [6.45, 4.78, 31.85], [-0.8, 12.8, 32.24], [0.94, 5.23, 6.98], [0.93, 2.16, 7.01], [-4.7, 11.81, 8.63], [2.82, 3.69, 9.61], [0.94, 0.98, 10.61], [0.94, 3.69, 11.6], [2.82, 2.49, 13.2], [2.82, 4.84, 13.26], [0.94, 1.06, 16.44], [0.94, 3.41, 16.49], [2.82, 2.21, 18.1], [2.82, 4.92, 19.07], [0.94, 2.21, 20.09], [0.94, 4.92, 21.06], [2.82, 3.72, 22.66], [-4.7, 11.5, 22.72], [0.94, 2.29, 25.9], [0.94, 4.64, 25.96], [2.82, 3.45, 27.56], [-4.69, 11.58, 28.6], [0.94, 3.48, 29.55], [0.89, 0.79, 30.52], [2.84, 5.16, 32.1], [2.74, 2.31, 32.2], [0.94, 10.65, 6.98], [0.93, 7.57, 7.01], [2.82, 6.4, 8.63], [2.82, 9.11, 9.61], [0.94, 6.4, 10.61], [0.94, 9.11, 11.6], [2.82, 7.91, 13.2], [2.82, 10.26, 13.26], [0.94, 6.47, 16.44], [0.94, 8.83, 16.49], [2.82, 7.63, 18.1], [2.82, 10.34, 19.07], [0.94, 7.63, 20.09], [0.94, 10.34, 21.06], [2.82, 9.14, 22.66], [2.82, 6.08, 22.72], [0.94, 7.71, 25.9], [0.94, 10.06, 25.96], [2.82, 8.86, 27.56], [2.8, 6.17, 28.57], [0.95, 8.86, 29.54], [0.86, 6.22, 30.58], [2.78, 10.44, 32.36], [2.82, 7.55, 32.16], [-6.58, 10.65, 6.98], [0.93, 12.99, 7.01], [2.82, 11.81, 8.63], [-4.7, 9.11, 9.61], [0.94, 11.81, 10.61], [0.94, 14.52, 11.6], [-4.7, 7.91, 13.2], [-4.7, 10.26, 13.26], [0.94, 11.89, 16.44], [0.94, 14.25, 16.49], [-4.7, 7.63, 18.1], [-4.7, 10.34, 19.07], [0.94, 13.04, 20.09], [-6.58, 10.34, 21.06], [-4.7, 9.14, 22.66], [2.82, 11.5, 22.72], [0.94, 13.13, 25.9], [-6.58, 10.06, 25.96], [-4.7, 8.86, 27.56], [2.84, 11.57, 28.59], [0.91, 14.26, 29.52], [0.97, 11.52, 30.54], [-4.73, 10.1, 31.88], [-4.72, 7.58, 32.04], [-2.82, 5.23, 6.98], [4.69, 7.57, 7.01], [6.58, 6.4, 8.63], [-0.94, 3.69, 9.61], [4.7, 6.4, 10.61], [4.7, 9.11, 11.6], [-0.94, 2.49, 13.2], [-0.94, 4.84, 13.26], [4.7, 6.47, 16.44], [4.7, 8.83, 16.49], [-0.94, 2.21, 18.1], [-0.94, 4.92, 19.07], [4.7, 7.63, 20.09], [-2.82, 4.92, 21.06], [-0.94, 3.72, 22.66], [6.58, 6.08, 22.72], [4.7, 7.71, 25.9], [-2.82, 4.64, 25.96], [-0.94, 3.45, 27.56], [6.59, 6.18, 28.53], [4.71, 8.92, 29.57], [4.69, 6.32, 30.48], [-0.9, 4.91, 32.27], [-0.86, 2.16, 32.18], [-0.24, 6.6, 46.77], [-2.77, 7.53, 46.06], [-0.22, 3.87, 46.07], [1.7, 3.83, 45.44], [-2.18, 9.37, 45.44], [-4.05, 9.34, 44.52], [1.06, 2.06, 44.52], [-1.5, 5.7, 44.42], [-4.0, 6.6, 43.64], [-1.5, 2.99, 43.65], [-6.51, 10.22, 43.61], [0.4, 2.97, 42.79], [-3.4, 8.43, 42.79], [-2.78, 10.23, 41.92], [2.29, 2.98, 41.92], [-0.24, 6.6, 41.92], [-2.73, 7.5, 41.07], [-0.27, 3.9, 41.08], [-5.26, 11.12, 41.09], [1.63, 3.9, 40.22], [-2.13, 9.31, 40.21], [-4.02, 9.33, 39.34], [1.03, 2.08, 39.35], [-1.49, 5.7, 39.35], [-3.98, 6.57, 38.52], [-1.53, 3.03, 38.53], [-6.48, 10.24, 38.64], [0.35, 3.03, 37.63], [-3.35, 8.37, 37.62], [-2.76, 10.21, 36.79], [2.26, 2.96, 36.77], [-0.23, 6.61, 36.83], [-2.69, 7.46, 35.93], [-0.29, 3.95, 35.92], [-5.28, 11.1, 36.19], [-0.96, 2.21, 35.12], [-4.53, 7.41, 35.1], [-3.99, 9.24, 34.24], [0.91, 2.16, 34.21], [-6.56, 10.17, 34.03], [2.27, 8.41, 46.77], [-0.26, 9.33, 46.06], [2.29, 5.67, 46.07], [4.21, 5.64, 45.44], [0.33, 11.18, 45.44], [-1.54, 11.15, 44.52], [3.56, 3.86, 44.52], [1.01, 7.5, 44.42], [-1.49, 8.4, 43.64], [1.0, 4.8, 43.65], [-4.0, 12.02, 43.61], [2.91, 4.78, 42.79], [-0.89, 10.24, 42.79], [-0.27, 12.04, 41.92], [4.8, 4.78, 41.92], [2.26, 8.41, 41.92], [-0.22, 9.3, 41.07], [2.24, 5.71, 41.08], [-2.75, 12.93, 41.09], [4.14, 5.7, 40.22], [0.38, 11.12, 40.21], [-1.53, 11.15, 39.33], [3.54, 3.86, 39.33], [1.01, 7.51, 39.35], [-1.47, 8.38, 38.52], [0.99, 4.82, 38.51], [-4.04, 12.0, 38.62], [2.87, 4.82, 37.62], [-0.85, 10.2, 37.61], [-0.25, 12.06, 36.74], [4.78, 4.79, 36.77], [2.24, 8.4, 36.82], [-0.21, 9.27, 35.92], [2.22, 5.74, 35.92], [-2.78, 12.9, 36.35], [1.55, 3.97, 35.04], [-2.08, 9.22, 35.04], [-1.4, 11.03, 34.22], [3.42, 3.97, 34.28], [-3.91, 11.99, 34.15], [-2.75, 4.8, 46.77], [2.24, 11.14, 46.06], [4.8, 7.48, 46.07], [-0.81, 2.03, 45.44], [-4.69, 7.56, 45.44], [0.97, 12.95, 44.52], [6.07, 5.67, 44.52], [3.52, 9.31, 44.42], [1.01, 10.21, 43.64], [3.51, 6.61, 43.65], [-1.49, 13.83, 43.61], [5.42, 6.58, 42.79], [1.62, 12.04, 42.79], [-5.28, 8.43, 41.92], [-0.22, 1.17, 41.92], [-2.75, 4.8, 41.92], [2.29, 11.11, 41.07], [4.74, 7.51, 41.08], [-0.24, 14.73, 41.09], [-0.87, 2.09, 40.22], [-4.63, 7.51, 40.21], [0.99, 12.96, 39.33], [6.05, 5.68, 39.33], [3.5, 9.31, 39.35], [1.03, 10.2, 38.5], [3.49, 6.62, 38.52], [-1.49, 13.83, 38.64], [5.37, 6.64, 37.62], [1.66, 11.99, 37.61], [-5.25, 8.41, 36.78], [-0.24, 1.2, 36.79], [-2.75, 4.8, 36.83], [2.32, 11.06, 35.91], [4.71, 7.55, 35.94], [-0.19, 14.78, 36.35], [4.1, 5.8, 35.05], [0.46, 11.01, 35.04], [1.14, 12.76, 34.16], [6.01, 5.86, 34.15], [-1.51, 13.92, 34.31]], "largest_force_eV_per_A": 0.038}, "notes_on_the_results": {"warnings": ["The Fermi level has reached r²SCAN's own conduction band, whose carriers hold it back, so the barriers are less sure. The edges are read just behind the relaxed atoms."]}, "run_times": ["structure search with the learned potential PET-MAD and D3 (264 atoms): 409 s on 16 vCPUs (AMD EPYC).", "r²SCAN+rVV10 potentials and edges of a bulk crystal in our DFT code (8 atoms): 10 s on 16 vCPUs (AMD EPYC).", "HSE06 band edges of a bulk crystal in our DFT code (8 atoms): 9 s on 16 vCPUs (AMD EPYC).", "r²SCAN+rVV10 relaxation of a slab in our DFT code, 3 runs (120 to 264 atoms): 206 to 2,583 s each on 16 vCPUs (Intel Xeon).", "r²SCAN+rVV10 single point of a slab in our DFT code (264 atoms): 822 s on 60 vCPUs (AMD EPYC).", "r²SCAN+rVV10 single point of a slab in our DFT code, 2 runs (120 to 144 atoms): 396 to 928 s each on 16 vCPUs (Intel Xeon)."]}